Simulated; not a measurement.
{"material": "R3m GeTe(11-20) on Fm-3m NiO(100)", "family": "junctions of semiconductors and insulators", "design": {"substrate": "NiO", "film": "GeTe", "fit": 1}, "method": "One abrupt interface between two stoichiometric slabs in vacuum, at 0 K, with the film strained to the substrate. Indices are on the axes of each space group's standard setting. Each crystal was relaxed beforehand in r²SCAN+rVV10 in VASP. The learned potential PET-MAD ranked its faces and endings, and with D3 chose the arrangement, and but for magnetic metals and some other magnets set the film's thinning and inner displacements and each slab's far face, which DFT holds as they are. r²SCAN+rVV10 in our DFT code (PAW, 480 eV, dipole correction) relaxed up to 6 Å on each side of the interface, and the same atoms of each slab alone, for up to three pairs of endings. The values are those of the pair with the highest work of separation less the cost of its two cuts, which is the potential's less what the bare slabs gain in DFT. Band edges are those of the unstrained bulk crystals in HSE06, plus any spin–orbit shift, lined up by the atoms' potentials in each slab's middle, and followed to the interface along any field there. The spin–orbit shifts of GeTe are HSE06's own, on that build. They're how far the whole zone's edges move, against the mean potential, when the coupling is turned on.", "check_against_measurements": {"summary": "The valence offsets were compared with published measurements on 103 pairs, whatever face was measured, and the conduction offsets on 40, many of them derived from measured gaps. They were 0.91 and 0.93 eV off (root mean square). Half of the valence offsets were within 0.38 eV, but 19 missed by over 1 eV, and the worst by 3.9 eV. Sorted afterwards, those with a face that is said to be made neutral by a partly filled plane, or with a warning of a field, did no better than predicting no change, and those with a gap of over 6 eV were about 1.2 eV off. The work and the dipole are unchecked. About a fifth of the library was added after this comparison: most of its magnets, ordered alloys and semimetals, every crystal of over 24 atoms, and those with Pr, Nd or a noble gas.", "properties": {"valence offset": {"bar": "missed, with a mean error in a change of 0.92 eV, against a bar of 0.35 and 1.76 for predicting no change", "least_change_taken_as_resolved": "0.95 eV"}, "conduction offset": {"bar": "missed, with a mean error in a change of 0.70 eV, against a bar of 0.35 and 1.42 for predicting no change", "least_change_taken_as_resolved": "0.95 eV"}}}, "known_limit": "Our DFT code often warns that a k-mesh, which is shifted off Γ, lacks the crystal's symmetry. For 107 bulk crystals with that warning, the HSE06 gaps were within 0.1 eV of VASP's. Its effect on the slabs is untested.", "warnings": ["HSE06 can miss a magnet's gap by over 1 eV. It makes those of iron(III)'s and chromium(III)'s oxides too wide, and those of manganese(II)'s compounds too narrow.", "Nothing tests how far the two crystals would react in time, or whether this interface could be grown. Other faces, endings or oxygen contents can give very different values."], "caution": "Some of these results are doubtful; see the notes after them.", "substrate": {"formula": "NiO", "space_group": "Fm-3m", "lattice_lengths_A": [4.149, 4.149, 4.149], "face": "(100)", "cells_in_the_ending": 1, "outer_planes_before_relaxing": "Ni₂O₂, Ni₂O₂ at 2.1 Å", "on_the_relaxed_bare_face": "each element's outermost atom lies at a depth of 0.0 Å for O and 0.0 Å for Ni", "space_group_note": "The group is that without the spins. The cell was relaxed in a magnetic order of lower symmetry.", "hse06_gap_eV": 4.62, "r2scan_rvv10_gap_without_spin_orbit_coupling_eV": 2.4, "spin_orbit_coupling_included": false, "bare_ionisation_energy_eV": 6.06, "bare_electron_affinity_eV": 1.44}, "film": {"formula": "GeTe", "space_group": "R3m", "lattice_lengths_A": [4.177, 4.177, 10.751], "face": "(11-20)", "cells_in_the_ending": 1, "outer_planes_before_relaxing": "GeTe, GeTe at 2.1 Å", "on_the_relaxed_bare_face": "each element's outermost atom lies at a depth of 0.0 Å for Te and 0.3 Å for Ge", "note": "The lattice lengths are the unstrained crystal's, and the bare levels the strained film's.", "hse06_gap_eV": 0.6, "r2scan_rvv10_gap_without_spin_orbit_coupling_eV": 0.55, "spin_orbit_coupling_included": true, "bare_ionisation_energy_eV": 4.63, "bare_electron_affinity_eV": 4.03}, "fit": "2 cells of GeTe(11-20) on 3 of NiO(100), with [2-201] along [01-1], in 51.6 Å² and 152 atoms; the film is strained by +3.1% and −3.4% in the plane and −0.6% along its normal", "values": {"valence_offset_eV": 1.42, "conduction_offset_eV": -2.6, "work_of_separation_J_per_m2": 0.75, "shortest_distance_across_A": 2.62, "interface_dipole_eV": -0.01, "alignment": "straddling (type I), with the lower conduction edge in GeTe and the higher valence edge in GeTe"}, "standard_errors": {}, "definitions": {"valence_offset_eV": "The film's valence edge less the substrate's.", "conduction_offset_eV": "The film's conduction edge less the substrate's.", "work_of_separation_J_per_m2": "The energy to part the interface into two relaxed slabs, with the film still strained.", "shortest_distance_across_A": "The shortest distance between an atom of the substrate and one of the film.", "interface_dipole_eV": "How far joining raises the film's levels against the substrate's, from where a common vacuum level puts them."}, "search": ["the learned potential PET-MAD, with D3's dispersion, relaxed 32 placings, and has a work of separation of 0.58 J/m² for this one", "NiO ends, before relaxing and in one cell of its face, in Ni₂O₂, Ni₂O₂ at 2.1 Å", "GeTe ends, before relaxing and in one cell of its face, in GeTe, GeTe at 2.1 Å", "the potential has no spin, and was given Mg in place of Ni"], "other_endings": [], "bonding": "shortest distance across 2.62 Å (Ge–Ni, the film's atom first); contacts within 1.17 times their covalent radii and 0.7 Å of both atoms' shortest: Ge–Ni 3.9 per nm² at 2.62–2.68 Å, Te–Ni 3.9 per nm² at 2.72–2.73 Å", "magnetism": ["bulk NiO is antiferromagnetic, with 1.6 µB on Ni, which came lowest from 3 collinear starts in VASP's r²SCAN before it was relaxed, by 170 meV for each magnetic atom; longer and non-collinear orders weren't tried, and the real crystal's may differ", "in our DFT code's spheres, which differ from VASP's, its magnetic atoms nearest the interface have 1.5 µB on Ni, against 1.6 µB on Ni at the bare face; inside the slab they have 1.6 µB on Ni", "NiO's cells are counted as magnetic ones, and its slab's moments needn't cancel", "with spins started as in the bulk, the joined cell has 0.0 µB, and its parts 0.0"], "moments_of_the_structures_atoms_bohr_magnetons": [1.56, 0.06, -1.56, -0.06, 1.58, -0.03, -1.58, 0.03, 1.56, -0.0, -1.56, 0.0, 1.57, -0.0, -1.57, 0.0, 1.57, -0.0, -1.57, 0.0, 1.57, 0.0, -1.57, -0.0, 1.56, -0.01, -1.57, 0.01, 1.55, 0.01, -1.57, -0.04, 1.53, -0.06, -1.48, 0.05, 1.56, 0.06, -1.56, -0.06, 1.58, -0.03, -1.58, 0.03, 1.56, -0.0, -1.56, 0.0, 1.57, -0.0, -1.57, 0.0, 1.57, -0.0, -1.57, 0.0, 1.57, 0.0, -1.57, -0.0, 1.56, -0.01, -1.57, 0.01, 1.55, 0.01, -1.56, -0.04, 1.53, -0.05, -1.46, 0.06, 1.56, 0.06, -1.56, -0.06, 1.58, -0.03, -1.58, 0.03, 1.56, -0.0, -1.56, 0.0, 1.57, -0.0, -1.57, 0.0, 1.57, -0.0, -1.57, 0.0, 1.57, -0.0, -1.57, -0.0, 1.56, -0.0, -1.56, 0.01, 1.55, 0.04, -1.56, -0.04, 1.54, -0.05, -1.52, 0.05, -0.0, -0.0, -0.0, -0.0, 0.0, -0.0, -0.0, -0.0, 0.0, -0.0, -0.0, -0.0, -0.0, -0.0, 0.0, -0.0, -0.0, -0.0, 0.0, -0.01, 0.0, 0.01, 0.0, -0.0, -0.0, -0.0, 0.0, -0.0, -0.0, -0.0, 0.0, -0.0, -0.0, -0.0, 0.0, -0.0, 0.0, -0.0, -0.0, 0.0, 0.02, -0.04, 0.0, 0.01], "structure": {"cell_A": [[0.0, 5.862, 0.0], [-8.809, 0.0, 0.0], [0.0, 0.0, 53.76]], "symbols": "Ni O Ni O Ni O Ni O Ni O Ni O Ni O Ni O Ni O Ni O Ni O Ni O Ni O Ni O Ni O Ni O Ni O Ni O Ni O Ni O Ni O Ni O Ni O Ni O Ni O Ni O Ni O Ni O Ni O Ni O Ni O Ni O Ni O Ni O Ni O Ni O Ni O Ni O Ni O Ni O Ni O Ni O Ni O Ni O Ni O Ni O Ni O Ni O Ni O Ni O Ni O Ni O Ni O Ni O Ge Te Ge Te Ge Te Ge Te Ge Te Ge Te Ge Te Ge Te Ge Te Ge Te Ge Te Ge Te Ge Te Ge Te Ge Te Ge Te Ge Te Ge Te Ge Te Ge Te Ge Te Ge Te", "substrate_atoms": 108, "positions_from_the_learned_potential_A": [[-5.88, 5.84, 6.6], [-4.41, 1.44, 6.59], [-5.88, 2.91, 6.6], [-4.41, 4.37, 6.59], [-4.41, 1.44, 8.7], [-5.88, 2.91, 8.72], [-4.41, 4.37, 8.7], [-5.87, 5.84, 8.72], [-5.87, 2.91, 10.8], [-4.41, 4.37, 10.82], [-5.87, 5.84, 10.8], [-4.41, 1.44, 10.82], [-4.4, 4.37, 12.91], [-5.87, 5.84, 12.91], [-4.4, 1.44, 12.91], [-5.87, 2.91, 12.91], [-5.87, 5.84, 14.98], [-4.4, 1.45, 14.98], [-5.87, 2.91, 14.98], [-4.4, 4.38, 14.98], [-4.4, 1.45, 17.06], [-5.87, 2.92, 17.06], [-4.4, 4.38, 17.06], [-5.87, 5.85, 17.06], [-5.87, 2.92, 19.18], [-4.4, 4.38, 19.14], [-5.87, 5.85, 19.18], [-4.4, 1.45, 19.14], [-4.4, 4.39, 21.3], [-5.87, 5.85, 21.25], [-4.4, 1.45, 21.3], [-5.87, 2.92, 21.25], [-5.87, 5.85, 23.46], [-4.4, 1.46, 23.37], [-5.87, 2.91, 23.39], [-4.4, 4.38, 23.38], [-2.94, 5.84, 6.6], [-1.47, 1.44, 6.59], [-2.94, 2.91, 6.6], [-1.47, 4.37, 6.59], [-1.47, 1.44, 8.7], [-2.94, 2.91, 8.72], [-1.47, 4.37, 8.7], [-2.94, 5.84, 8.72], [-2.94, 2.91, 10.8], [-1.47, 4.37, 10.82], [-2.94, 5.84, 10.8], [-1.47, 1.44, 10.82], [-1.47, 4.37, 12.91], [-2.94, 5.84, 12.91], [-1.47, 1.44, 12.91], [-2.94, 2.91, 12.91], [-2.94, 5.84, 14.98], [-1.47, 1.45, 14.98], [-2.94, 2.91, 14.98], [-1.47, 4.38, 14.98], [-1.47, 1.45, 17.06], [-2.94, 2.92, 17.06], [-1.47, 4.38, 17.06], [-2.94, 5.85, 17.06], [-2.94, 2.92, 19.18], [-1.47, 4.38, 19.14], [-2.94, 5.85, 19.18], [-1.47, 1.45, 19.14], [-1.47, 4.38, 21.28], [-2.94, 5.85, 21.25], [-1.47, 1.45, 21.28], [-2.94, 2.92, 21.25], [-2.92, 5.85, 23.44], [-1.45, 1.46, 23.34], [-2.93, 2.91, 23.4], [-1.45, 4.38, 23.35], [-0.0, 5.84, 6.6], [-7.34, 1.44, 6.59], [-0.0, 2.91, 6.6], [-7.34, 4.37, 6.59], [-7.34, 1.44, 8.7], [-0.0, 2.91, 8.72], [-7.34, 4.37, 8.7], [-0.0, 5.84, 8.72], [-0.0, 2.91, 10.8], [-7.34, 4.37, 10.82], [-0.0, 5.84, 10.8], [-7.34, 1.44, 10.82], [-7.34, 4.37, 12.91], [-8.81, 5.84, 12.91], [-7.34, 1.44, 12.91], [-8.81, 2.91, 12.91], [-8.81, 5.84, 14.98], [-7.34, 1.45, 14.98], [-8.81, 2.91, 14.98], [-7.34, 4.38, 14.98], [-7.34, 1.45, 17.06], [-8.81, 2.92, 17.06], [-7.34, 4.38, 17.06], [-8.81, 5.85, 17.06], [-8.81, 2.92, 19.18], [-7.34, 4.38, 19.14], [-8.81, 5.85, 19.18], [-7.34, 1.45, 19.14], [-7.33, 4.39, 21.28], [-8.81, 5.85, 21.24], [-7.33, 1.45, 21.28], [-8.81, 2.92, 21.23], [-8.81, 5.85, 23.38], [-7.35, 1.46, 23.34], [-8.8, 2.91, 23.34], [-7.35, 4.38, 23.35], [-6.69, 3.28, 46.82], [-6.67, 0.09, 47.17], [-4.6, 0.22, 45.31], [-4.43, 3.06, 45.05], [-6.9, 3.27, 42.86], [-6.67, 0.14, 42.97], [-4.77, 0.26, 40.92], [-4.5, 3.07, 40.92], [-6.97, 3.19, 38.84], [-6.7, 0.14, 38.84], [-4.77, 0.26, 36.77], [-4.5, 3.07, 36.77], [-6.97, 3.19, 34.69], [-6.7, 0.14, 34.69], [-4.77, 0.26, 32.61], [-4.5, 3.07, 32.61], [-6.91, 3.25, 30.66], [-6.7, 0.12, 30.58], [-4.6, 0.2, 28.4], [-4.45, 3.03, 28.48], [-6.65, 3.29, 26.66], [-6.6, 0.08, 26.5], [-2.29, 3.28, 46.82], [-2.27, 0.09, 47.17], [-0.19, 0.22, 45.31], [-0.03, 3.06, 45.05], [-2.5, 3.27, 42.86], [-2.26, 0.14, 42.97], [-0.36, 0.26, 40.92], [-0.09, 3.07, 40.92], [-2.56, 3.19, 38.84], [-2.3, 0.14, 38.84], [-0.36, 0.26, 36.77], [-0.09, 3.07, 36.77], [-2.56, 3.19, 34.69], [-2.3, 0.14, 34.69], [-0.36, 0.26, 32.61], [-0.09, 3.07, 32.61], [-2.47, 3.24, 30.69], [-2.25, 0.13, 30.55], [-0.22, 0.21, 28.33], [-0.04, 3.03, 28.37], [-2.38, 3.28, 26.65], [-2.36, 0.08, 26.52]], "relaxed_positions_A": [[-5.88, 5.84, 6.6], [-4.41, 1.44, 6.59], [-5.88, 2.91, 6.6], [-4.41, 4.37, 6.59], [-4.41, 1.44, 8.7], [-5.88, 2.91, 8.72], [-4.41, 4.37, 8.7], [-5.87, 5.84, 8.72], [-5.87, 2.91, 10.8], [-4.41, 4.37, 10.82], [-5.87, 5.84, 10.8], [-4.41, 1.44, 10.82], [-4.4, 4.37, 12.91], [-5.87, 5.84, 12.91], [-4.4, 1.44, 12.91], [-5.87, 2.91, 12.91], [-5.87, 5.84, 14.98], [-4.4, 1.45, 14.98], [-5.87, 2.91, 14.98], [-4.4, 4.38, 14.98], [-4.4, 1.45, 17.06], [-5.87, 2.92, 17.06], [-4.4, 4.38, 17.06], [-5.87, 5.85, 17.06], [-5.87, 2.92, 19.15], [-4.4, 4.39, 19.15], [-5.87, 5.85, 19.15], [-4.4, 1.46, 19.14], [-4.4, 4.4, 21.26], [-5.86, 5.86, 21.24], [-4.4, 1.47, 21.24], [-5.87, 2.94, 21.23], [-5.87, 5.89, 23.35], [-4.4, 1.5, 23.28], [-5.87, 2.93, 23.32], [-4.4, 4.39, 23.3], [-2.94, 5.84, 6.6], [-1.47, 1.44, 6.59], [-2.94, 2.91, 6.6], [-1.47, 4.37, 6.59], [-1.47, 1.44, 8.7], [-2.94, 2.91, 8.72], [-1.47, 4.37, 8.7], [-2.94, 5.84, 8.72], [-2.94, 2.91, 10.8], [-1.47, 4.37, 10.82], [-2.94, 5.84, 10.8], [-1.47, 1.44, 10.82], [-1.47, 4.37, 12.91], [-2.94, 5.84, 12.91], [-1.47, 1.44, 12.91], [-2.94, 2.91, 12.91], [-2.94, 5.84, 14.98], [-1.47, 1.45, 14.98], [-2.94, 2.91, 14.98], [-1.47, 4.38, 14.98], [-1.47, 1.45, 17.06], [-2.94, 2.92, 17.06], [-1.47, 4.38, 17.06], [-2.94, 5.85, 17.06], [-2.94, 2.92, 19.14], [-1.47, 4.39, 19.13], [-2.94, 5.85, 19.15], [-1.47, 1.46, 19.13], [-1.47, 4.4, 21.21], [-2.94, 5.86, 21.23], [-1.47, 1.47, 21.2], [-2.94, 2.94, 21.23], [-2.92, 5.89, 23.33], [-1.44, 1.49, 23.21], [-2.92, 2.94, 23.33], [-1.44, 4.4, 23.24], [-0.0, 5.84, 6.6], [-7.34, 1.44, 6.59], [-0.0, 2.91, 6.6], [-7.34, 4.37, 6.59], [-7.34, 1.44, 8.7], [-0.0, 2.91, 8.72], [-7.34, 4.37, 8.7], [-0.0, 5.84, 8.72], [-0.0, 2.91, 10.8], [-7.34, 4.37, 10.82], [-0.0, 5.84, 10.8], [-7.34, 1.44, 10.82], [-7.34, 4.37, 12.91], [-8.81, 5.84, 12.91], [-7.34, 1.44, 12.91], [-8.81, 2.91, 12.91], [-8.81, 5.84, 14.98], [-7.34, 1.45, 14.98], [-8.81, 2.91, 14.98], [-7.34, 4.38, 14.98], [-7.34, 1.45, 17.06], [-8.81, 2.92, 17.06], [-7.34, 4.38, 17.06], [-8.81, 5.85, 17.06], [-8.81, 2.92, 19.13], [-7.33, 4.39, 19.13], [-8.81, 5.85, 19.13], [-7.33, 1.46, 19.13], [-7.33, 4.4, 21.22], [-8.8, 5.86, 21.2], [-7.33, 1.47, 21.2], [-8.8, 2.93, 21.18], [-8.81, 5.89, 23.26], [-7.36, 1.49, 23.21], [-8.81, 2.94, 23.22], [-7.37, 4.4, 23.25], [-6.72, 3.21, 46.23], [-6.7, 0.02, 46.59], [-4.63, 0.14, 44.72], [-4.46, 2.98, 44.46], [-6.93, 3.2, 42.27], [-6.7, 0.06, 42.38], [-4.79, 0.18, 40.33], [-4.53, 2.99, 40.33], [-7.0, 3.11, 38.26], [-6.73, 0.06, 38.26], [-4.79, 0.18, 36.18], [-4.53, 2.99, 36.18], [-7.0, 3.11, 34.1], [-6.73, 0.06, 34.1], [-4.79, 0.18, 32.03], [-4.53, 2.99, 32.03], [-6.99, 3.2, 29.99], [-6.75, 0.06, 30.01], [-4.6, 0.2, 27.87], [-4.44, 3.02, 27.85], [-6.58, 3.36, 25.86], [-6.57, 0.13, 25.98], [-2.31, 3.21, 46.23], [-2.29, 0.02, 46.59], [-0.22, 0.14, 44.72], [-0.06, 2.98, 44.46], [-2.52, 3.2, 42.27], [-2.29, 0.06, 42.38], [-0.39, 0.18, 40.33], [-0.12, 2.99, 40.33], [-2.59, 3.11, 38.26], [-2.32, 0.06, 38.26], [-0.39, 0.18, 36.18], [-0.12, 2.99, 36.18], [-2.59, 3.11, 34.1], [-2.32, 0.06, 34.1], [-0.39, 0.18, 32.03], [-0.12, 2.99, 32.03], [-2.54, 3.18, 30.06], [-2.26, 0.07, 29.98], [-0.25, 0.2, 27.8], [-0.03, 3.02, 27.63], [-2.45, 3.34, 25.87], [-2.39, 0.11, 26.01]], "largest_force_eV_per_A": 0.071}, "notes_on_the_results": {"warnings": ["The comparison with measurements had no search of the whole zone, and took every spin–orbit shift from r²SCAN, so it doesn't test how the edges of GeTe are found here."]}, "run_times": ["structure search with the learned potential PET-MAD and D3 (152 atoms): 279 s on 16 vCPUs (AMD EPYC).", "r²SCAN+rVV10 potentials and edges of a bulk crystal in our DFT code, 2 runs (2 to 4 atoms): 7 to 11 s each on 16 vCPUs (AMD EPYC).", "HSE06 band edges of a bulk crystal in our DFT code, 2 runs (2 to 4 atoms): 9 to 11 s each on 16 vCPUs (AMD EPYC).", "r²SCAN+rVV10 relaxation of a slab in our DFT code, 4 runs (44 to 152 atoms): 37 to 3,659 s each on 16 vCPUs (AMD EPYC, Intel Xeon).", "r²SCAN+rVV10 single point of a slab in our DFT code (152 atoms): 415 s on 60 vCPUs (AMD EPYC).", "r²SCAN+rVV10 single point of a slab in our DFT code, 2 runs (44 to 108 atoms): 26 to 208 s each on 16 vCPUs (AMD EPYC).", "HSE06 band edges of NiO, at listed points and over the zone, in our DFT code (4 atoms): 10 s on 16 vCPUs (AMD EPYC).", "HSE06 band edges of GeTe, at listed points and over the zone, in our DFT code (2 atoms): 11 s on 16 vCPUs (AMD EPYC).", "HSE06 band edges of GeTe over the zone, without and with spin–orbit coupling, each started from r²SCAN, in our DFT code (2 atoms): 110 s on 16 vCPUs (Intel Xeon)."]}